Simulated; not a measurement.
{"solid": "ZrI4", "about": "A crystal that was calculated as a possible film or rival in conductors' atomic layer deposition. It may be unstable, or no solid at these temperatures. It was relaxed from 3 structures of databases, of which the lowest goes on, with no shaking. At least one start is another compound's, with an element replaced. No other forms were searched, so this needn't be the lowest or the usual one.", "method": "Plane-wave PAW DFT, with no Hubbard U or spin–orbit coupling. rev-vdW-DF2 made the structures, and the other functionals are single points on those. Each energy had a search for lower electronic states, and is extrapolated to no smearing. optB88-vdW is close kin to rev-vdW-DF2, so their agreement shows little, and RPBE has no dispersion, which leaves layered and molecular crystals strained or unbound. Every functional's thermal terms come from rev-vdW-DF2's harmonic phonons (by phonopy), at a fixed volume, with no electronic, magnetic or configurational entropy. Melting, sublimation and other changes of phase are ignored.", "lab_check": "This sort of solid hasn't been checked against measurements here.", "formation_in_eV_an_atom": {"from": "solid Zr and I₂ as an ideal gas at 1 bar", "static_energy": {"rev-vdW-DF2": -1.246, "r²SCAN+rVV10": -1.385, "optB88-vdW": -1.326, "RPBE": -0.933}, "agreement_on_that": "The methods agree on the sign, and range over 0.45 eV an atom, or 37% of their mean.", "enthalpy_at_298_K": {"rev-vdW-DF2": -1.23, "r²SCAN+rVV10": -1.37, "optB88-vdW": -1.31, "RPBE": -0.917}, "free_energy_at_200_°C": {"rev-vdW-DF2": -0.933, "r²SCAN+rVV10": -1.072, "optB88-vdW": -1.013, "RPBE": -0.62}, "free_energy_at_300_°C": {"rev-vdW-DF2": -0.872, "r²SCAN+rVV10": -1.012, "optB88-vdW": -0.952, "RPBE": -0.559}, "free_energy_at_400_°C": {"rev-vdW-DF2": -0.813, "r²SCAN+rVV10": -0.952, "optB88-vdW": -0.893, "RPBE": -0.5}}, "in_rev-vdW-DF2": {"space_group": "C2/c (15)", "volume_in_Å³_an_atom": 40.78, "shortest_distances_in_Å": {"I–Zr": 2.717}, "structure": {"cell": {"a_Å": 8.025, "b_Å": 8.025, "c_Å": 7.116, "alpha": 90.405, "beta": 90.405, "gamma": 62.891}, "fractional_positions": "Zr 0.6581 0.3419 0.7500; Zr 0.3419 0.6581 0.2500; I 0.5033 0.7336 0.9198; I 0.2664 0.4967 0.5802; I 0.4967 0.2664 0.0802; I 0.7336 0.5033 0.4198; I 0.7420 0.0020 0.5966; I 0.9980 0.2580 0.9034; I 0.2580 0.9980 0.4034; I 0.0020 0.7420 0.0966"}, "other_forms": [{"space_group": "P2/c (13)", "higher_by_eV_an_atom": 0.001}, {"space_group": "P-1 (2)", "higher_by_eV_an_atom": 0.059}], "phonons": {"atoms_in_the_supercell": 20, "highest_in_cm⁻¹_with_no_LO–TO_splitting": 221, "zero_point_energy_in_eV_an_atom": 0.017, "entropy_at_298_K_in_J/K_a_mole_of_formula_units": 255.4}}, "Kohn–Sham_gap_in_eV_on_the_k-mesh,_which_can_miss_the_band_edges_or_a_crossing": {"rev-vdW-DF2": 1.69, "r²SCAN+rVV10": 1.98, "optB88-vdW": 1.69, "RPBE": 1.76}, "doubts": ["Some of these results are doubtful; see the notes after them."], "notes_on_the_results": {"doubts": ["0.8% of its modes are imaginary, down to 20i cm⁻¹, so either this structure would distort or the supercell or its k-mesh is too small. They count as 50 cm⁻¹, which makes its entropy doubtful."]}, "run_times": ["rev-vdW-DF2 relaxation of a crystal, 3 runs (10 to 20 atoms): 23 to 273 s each on 16 vCPUs (Intel Xeon).", "rev-vdW-DF2 single point, with a search for lower electronic states, 3 runs (10 to 20 atoms): 23 to 59 s each on 16 vCPUs (Intel Xeon).", "r²SCAN+rVV10 single point, with a search for lower electronic states (10 atoms): 23 s on 16 vCPUs (AMD EPYC).", "optB88-vdW single point, with a search for lower electronic states (10 atoms): 15 s on 16 vCPUs (AMD EPYC).", "RPBE single point, with a search for lower electronic states (10 atoms): 33 s on 16 vCPUs (Intel Xeon).", "rev-vdW-DF2 forces for phonopy's finite displacements, in the DFT code (20 atoms): 83 s on 16 vCPUs (Intel Xeon)."]}